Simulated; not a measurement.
{"material": "Pmc2₁ AlInN₂(100) [wurtzite (11-20)] on I4/mmm Sr₂TiO₄(001)", "family": "junctions of semiconductors and insulators", "design": {"substrate": "Sr2TiO4", "film": "AlInN2", "fit": 1}, "method": "One abrupt interface between two stoichiometric slabs in vacuum, at 0 K, with the film strained to the substrate. Indices are on the axes of each space group's standard setting. Each crystal was relaxed beforehand in r²SCAN+rVV10 in VASP. The learned potential PET-MAD ranked its faces and endings, and with D3 chose the arrangement, and but for magnetic metals and some other magnets set the film's thinning and inner displacements and each slab's far face, which DFT holds as they are. r²SCAN+rVV10 in our DFT code (PAW, 480 eV, dipole correction) relaxed up to 6 Å on each side of the interface, and the same atoms of each slab alone, for up to three pairs of endings. The values are those of the pair with the highest work of separation less the cost of its two cuts, which is the potential's less what the bare slabs gain in DFT. Band edges are those of the unstrained bulk crystals in HSE06, plus any spin–orbit shift from r²SCAN in VASP, lined up by the atoms' potentials in each slab's middle, and followed to the interface along any field there.", "check_against_measurements": {"summary": "The valence offsets were compared with published measurements on 103 pairs, whatever face was measured, and the conduction offsets on 40, many of them derived from measured gaps. They were 0.91 and 0.93 eV off (root mean square). Half of the valence offsets were within 0.38 eV, but 19 missed by over 1 eV, and the worst by 3.9 eV. Sorted afterwards, those with a face that is said to be made neutral by a partly filled plane, or with a warning of a field, did no better than predicting no change, and those with a gap of over 6 eV were about 1.2 eV off. The work and the dipole are unchecked. About a fifth of the library was added after this comparison: most of its magnets, ordered alloys and semimetals, every crystal of over 24 atoms, and those with Pr, Nd or a noble gas.", "properties": {"valence offset": {"bar": "missed, with a mean error in a change of 0.92 eV, against a bar of 0.35 and 1.76 for predicting no change", "least_change_taken_as_resolved": "0.95 eV"}, "conduction offset": {"bar": "missed, with a mean error in a change of 0.70 eV, against a bar of 0.35 and 1.42 for predicting no change", "least_change_taken_as_resolved": "0.95 eV"}}}, "known_limit": "Our DFT code often warns that a k-mesh, which is shifted off Γ, lacks the crystal's symmetry. For 107 bulk crystals with that warning, the HSE06 gaps were within 0.1 eV of VASP's. Its effect on the slabs is untested.", "warnings": ["Under this face, AlInN₂'s ordered cell has planes with unlike shares of In and Al, where a random alloy's are alike. So its bare levels and the values belong to this ordering and ending, and needn't be the alloy's.", "AlInN₂ is a small ordered cell, which stands for a crystal whose mixed atoms are usually disordered. Its gap and band edges may differ from a random one's by a few tenths of an eV.", "Nothing tests how far the two crystals would react in time, or whether this interface could be grown. Other faces, endings or oxygen contents can give very different values."], "substrate": {"formula": "Sr2TiO4", "space_group": "I4/mmm", "lattice_lengths_A": [3.881, 3.881, 12.579], "face": "(001)", "cells_in_the_ending": 1, "outer_planes_before_relaxing": "SrO, TiO₂ at 2.0 Å", "on_the_relaxed_bare_face": "each element's outermost atom lies at a depth of 0.0 Å for O, 0.2 Å for Sr and 1.9 Å for Ti", "hse06_gap_eV": 3.53, "r2scan_rvv10_gap_without_spin_orbit_coupling_eV": 2.43, "spin_orbit_coupling_included": true, "bare_ionisation_energy_eV": 4.86, "bare_electron_affinity_eV": 1.32}, "film": {"formula": "AlInN2", "space_group": "Pmc2_1", "lattice_lengths_A": [3.288, 5.762, 5.368], "face": "(100)", "cells_in_the_ending": 1, "outer_planes_before_relaxing": "Al₂N₂, In₂N₂ at 1.6 Å", "on_the_relaxed_bare_face": "each element's outermost atom lies at a depth of 0.0 Å for N, 0.3 Å for Al and 1.6 Å for In", "note": "The lattice lengths are the unstrained crystal's, and the bare levels the strained film's.", "hse06_gap_eV": 2.51, "r2scan_rvv10_gap_without_spin_orbit_coupling_eV": 1.75, "spin_orbit_coupling_included": true, "bare_ionisation_energy_eV": 6.77, "bare_electron_affinity_eV": 4.25}, "fit": "1 cell of AlInN₂(100) on 2 of Sr₂TiO₄(001), with [010] along [1-10], in 30.1 Å² and 90 atoms; the film is strained by +2.2% and −4.7% in the plane and +1.5% along its normal", "values": {"valence_offset_eV": 2.6, "conduction_offset_eV": 1.58, "work_of_separation_J_per_m2": 2.35, "shortest_distance_across_A": 1.94, "interface_dipole_eV": 4.51, "alignment": "staggered (type II), with the lower conduction edge in Sr₂TiO₄ and the higher valence edge in AlInN₂"}, "standard_errors": {}, "definitions": {"valence_offset_eV": "The film's valence edge less the substrate's.", "conduction_offset_eV": "The film's conduction edge less the substrate's.", "work_of_separation_J_per_m2": "The energy to part the interface into two relaxed slabs, with the film still strained.", "shortest_distance_across_A": "The shortest distance between an atom of the substrate and one of the film.", "interface_dipole_eV": "How far joining raises the film's levels against the substrate's, from where a common vacuum level puts them."}, "search": ["the learned potential PET-MAD, with D3's dispersion, relaxed 32 placings of 2 pairs of endings, and has a work of separation of 2.43 J/m² for this one", "Sr₂TiO₄ ends, before relaxing and in one cell of its face, in SrO, TiO₂ at 2.0 Å", "AlInN₂ ends, before relaxing and in one cell of its face, in Al₂N₂, In₂N₂ at 1.6 Å", "AlInN₂'s indices are on its ordered cell's axes, and its (100) is the (11-20) face of its parent wurtzite"], "other_endings": ["in the same DFT with AlInN₂ ending in In₂N₂, Al₂N₂ at 1.6 Å, which ranks 0.10 J/m² behind: valence offset +1.97 eV, conduction offset +0.95 eV, dipole +2.80 eV and work of separation 2.23 J/m², with a bare ionisation energy of 5.69 eV for AlInN₂ and In–O nearest across (its joined cell's furthest atom, of N, moved 0.12 Å)"], "bonding": "shortest distance across 1.94 Å (Al–O, the film's atom first); contacts within 1.17 times their covalent radii and 0.7 Å of both atoms' shortest: Al–O 6.6 per nm² at 1.94 Å, N–Sr 6.6 per nm² at 2.35 Å", "structure": {"cell_A": [[3.881, 3.881, 0.0], [-3.881, 3.881, 0.0], [0.0, 0.0, 50.4]], "symbols": "O Sr Ti O O Sr O O Sr Ti O O Sr O O Sr Ti O O Sr O O Sr Ti O O Sr O O Sr Ti O O Sr O O Sr Ti O O Sr O In In N N Al Al N N In In N N Al Al N N In In N N Al Al N N In In N N Al Al N N In In N N Al Al N N In In N N Al Al N N", "substrate_atoms": 42, "positions_from_the_learned_potential_A": [[3.87, 3.88, 6.91], [1.95, 1.95, 7.07], [0.0, 0.0, 8.85], [-1.94, 3.88, 8.86], [-0.0, 1.94, 8.86], [1.94, 1.94, 10.7], [3.88, 3.88, 10.86], [1.94, 1.94, 13.17], [0.0, 0.0, 13.33], [1.94, 1.94, 15.16], [0.0, 1.94, 15.16], [-1.94, 3.88, 15.16], [0.0, 0.0, 16.99], [1.94, 1.94, 17.15], [3.84, 3.85, 19.49], [-1.93, 5.82, 19.61], [0.01, 7.75, 21.44], [-1.94, 3.85, 21.37], [0.04, 1.94, 21.38], [-1.97, 5.73, 23.2], [0.05, 0.14, 23.5], [-0.01, 3.88, 6.91], [-1.94, 1.95, 7.07], [0.0, 3.89, 8.85], [1.94, 3.88, 8.86], [-0.0, 5.82, 8.86], [-1.94, 1.94, 10.7], [-0.0, 3.88, 10.86], [-1.94, 1.94, 13.17], [0.0, 3.88, 13.33], [-1.94, 1.94, 15.16], [0.0, 5.82, 15.16], [1.94, 3.88, 15.16], [0.0, 3.88, 16.99], [-1.94, 1.94, 17.15], [0.04, 3.92, 19.49], [1.94, 5.81, 19.61], [0.01, 3.87, 21.44], [1.94, 3.88, 21.49], [0.0, 5.82, 21.49], [-1.85, 1.97, 23.2], [-0.14, 3.84, 23.5], [-1.42, 2.09, 43.46], [-2.09, 5.3, 43.46], [-0.08, 0.52, 43.49], [-0.52, 3.96, 43.49], [-0.24, 7.32, 41.89], [0.43, 4.11, 41.89], [1.01, 5.89, 41.91], [1.86, 2.87, 41.91], [-1.54, 2.08, 40.21], [-2.09, 5.43, 40.21], [-0.06, 0.48, 40.21], [-0.49, 3.94, 40.21], [-0.22, 7.3, 38.55], [0.45, 4.1, 38.55], [1.03, 5.87, 38.55], [1.87, 2.86, 38.55], [-1.53, 2.07, 36.88], [-2.08, 5.43, 36.89], [-0.04, 0.47, 36.88], [-0.49, 3.94, 36.88], [-0.22, 7.3, 35.22], [0.45, 4.1, 35.22], [1.03, 5.87, 35.22], [1.87, 2.86, 35.22], [-1.53, 2.07, 33.55], [-2.08, 5.43, 33.55], [-0.04, 0.47, 33.55], [-0.49, 3.94, 33.55], [-0.22, 7.3, 31.88], [0.45, 4.1, 31.88], [1.03, 5.87, 31.88], [1.87, 2.86, 31.88], [-1.53, 2.07, 30.21], [-2.08, 5.43, 30.21], [-0.04, 0.47, 30.21], [-0.49, 3.94, 30.21], [-0.21, 7.31, 28.55], [0.45, 4.09, 28.55], [1.02, 5.87, 28.56], [1.89, 2.86, 28.56], [-1.56, 2.05, 26.87], [-2.05, 5.44, 26.87], [-0.02, 0.52, 26.9], [-0.53, 3.9, 26.9], [-0.21, 7.29, 25.29], [0.47, 4.09, 25.29], [0.94, 5.87, 25.3], [1.9, 2.94, 25.3]], "relaxed_positions_A": [[3.87, 3.88, 6.91], [1.95, 1.95, 7.07], [0.0, 0.0, 8.85], [-1.94, 3.88, 8.86], [-0.0, 1.94, 8.86], [1.94, 1.94, 10.7], [3.88, 3.88, 10.86], [1.94, 1.94, 13.17], [0.0, 0.0, 13.33], [1.94, 1.94, 15.16], [0.0, 1.94, 15.16], [-1.94, 3.88, 15.16], [0.0, 0.0, 16.99], [1.94, 1.94, 17.15], [3.84, 3.85, 19.46], [-1.92, 5.82, 19.61], [0.01, 7.75, 21.43], [-1.94, 3.84, 21.36], [0.04, 1.94, 21.36], [-1.96, 5.73, 23.2], [0.04, 0.14, 23.47], [-0.01, 3.88, 6.91], [-1.94, 1.95, 7.07], [0.0, 3.89, 8.85], [1.94, 3.88, 8.86], [-0.0, 5.82, 8.86], [-1.94, 1.94, 10.7], [-0.0, 3.88, 10.86], [-1.94, 1.94, 13.17], [0.0, 3.88, 13.33], [-1.94, 1.94, 15.16], [0.0, 5.82, 15.16], [1.94, 3.88, 15.16], [0.0, 3.88, 16.99], [-1.94, 1.94, 17.15], [0.03, 3.93, 19.46], [1.94, 5.8, 19.61], [0.02, 3.87, 21.43], [1.94, 3.88, 21.47], [0.01, 5.82, 21.47], [-1.85, 1.96, 23.2], [-0.14, 3.84, 23.47], [-1.43, 2.1, 43.46], [-2.1, 5.31, 43.46], [-0.09, 0.53, 43.5], [-0.53, 3.97, 43.5], [-0.25, 7.33, 41.9], [0.42, 4.13, 41.9], [1.0, 5.9, 41.91], [1.85, 2.88, 41.91], [-1.55, 2.09, 40.22], [-2.1, 5.44, 40.22], [-0.07, 0.49, 40.21], [-0.5, 3.95, 40.21], [-0.23, 7.31, 38.56], [0.44, 4.11, 38.56], [1.02, 5.88, 38.56], [1.86, 2.87, 38.56], [-1.54, 2.08, 36.89], [-2.09, 5.44, 36.89], [-0.05, 0.48, 36.89], [-0.5, 3.95, 36.89], [-0.23, 7.31, 35.22], [0.44, 4.11, 35.22], [1.02, 5.88, 35.22], [1.86, 2.87, 35.22], [-1.54, 2.08, 33.55], [-2.09, 5.44, 33.56], [-0.05, 0.48, 33.55], [-0.5, 3.95, 33.55], [-0.23, 7.31, 31.89], [0.44, 4.11, 31.89], [1.02, 5.88, 31.89], [1.86, 2.87, 31.89], [-1.54, 2.08, 30.22], [-2.09, 5.44, 30.22], [-0.05, 0.48, 30.22], [-0.5, 3.95, 30.22], [-0.22, 7.32, 28.55], [0.44, 4.1, 28.56], [1.01, 5.88, 28.56], [1.88, 2.88, 28.56], [-1.57, 2.06, 26.87], [-2.06, 5.45, 26.87], [-0.02, 0.53, 26.89], [-0.53, 3.91, 26.89], [-0.21, 7.29, 25.3], [0.47, 4.1, 25.3], [0.94, 5.87, 25.28], [1.89, 2.95, 25.28]], "largest_force_eV_per_A": 0.037}, "run_times": ["structure search with the learned potential PET-MAD and D3 (90 atoms): 166 s on 16 vCPUs (AMD EPYC).", "r²SCAN+rVV10 potentials and edges of a bulk crystal in our DFT code, 2 runs (7 to 8 atoms): 4 to 5 s each on 16 vCPUs (AMD EPYC).", "HSE06 band edges of a bulk crystal in our DFT code, 2 runs (7 to 8 atoms): 5 to 9 s each on 16 vCPUs (AMD EPYC).", "r²SCAN+rVV10 relaxation of a slab in our DFT code, 5 runs (42 to 90 atoms): 34 to 384 s each on 16 vCPUs (AMD EPYC, Intel Xeon).", "r²SCAN+rVV10 single point of a slab in our DFT code, 5 runs (42 to 90 atoms): 18 to 125 s each on 16 vCPUs (AMD EPYC, Intel Xeon)."]}